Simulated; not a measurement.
{"series": "Selective deposition: Mo(PhEt)₂ [bis(ethylbenzene)molybdenum] on a layer of each inhibitor on amorphous SiO₂ with 4.1 OH per nm²", "what_changes": "the inhibitor", "about": "These values are gathered from the members' own records, and the series may have further members that aren't given here. A pair of members is compared in the methods that have both. The methods disagree on it if two put it in opposite orders, each by more than any stated margin, and it's otherwise too close to tell if one is within that margin. Signs are counted likewise. A percentage is null where the mean size is within the margin. Agreement between methods doesn't show that they're right.", "quantities": [{"quantity": "the whole precursor's adsorption energy on the full layer, in eV", "methods_and_checks": ["Plane-wave PAW DFT on slabs in the DFT code. Learned potentials proposed the structures, r²SCAN+rVV10 converged them, and any other method is a single point on those. Energies have no zero-point terms. Each member has the fastest of its searched reactions, by transition-state theory at 250 °C and 10 Pa, so the sort can change along the series. A product can fall back until its by-product leaves, or until a further step uses it up, which is assumed to take a second. An H atom that splits off an arriving molecule on a metal is assumed not to return. The layer is one packing in a small periodic cell, on an ideal slab, and a missing molecule repeats in every cell. A real layer has a range of gaps, and boundaries and dirt, and can spread aside to make room. A co-reactant can also change it, as by hydrolysing a silane's remaining ligands. So these numbers don't say whether a real film grows. No barrier in a layer has been checked against a measurement. Forty cases on layers were searched again, from another seed and with twice the effort. In r²SCAN+rVV10, 76 bound states moved by 0.06 eV on average (5% of the binding), and three were lower by 0.2 to 0.9 eV. 126 reactions' tops moved by 0.15 eV (13% of their mean distance from the gas's level): 12 were lower by 0.2 to 1.3 eV, and 14 higher by 0.2 to 1.0. So the fastest rate at 250 °C moved over a hundredfold on 17 of 75 faces. Both searches share their potentials and their rules for sites, and can miss the same path. These are calculated steps on ideal slabs, and no forecast of whether or where a film grows, even where the methods agree. A rule that we built on such steps called 22 of 50 published cases of selective deposition rightly (44%), where always saying “no selectivity” gets 25."], "members": [{"member": "AcOH [acetic acid]", "r²SCAN+rVV10": -0.7, "rev-vdW-DF2": -0.56, "optB88-vdW": -0.98, "HSE06-D3(BJ)": -0.74}, {"member": "BuPO₃H₂ [butylphosphonic acid]", "r²SCAN+rVV10": -0.94, "rev-vdW-DF2": -0.79, "optB88-vdW": -1.23, "HSE06-D3(BJ)": -0.95}, {"member": "SiMe₃(NMe₂) [(dimethylamino)trimethylsilane]", "r²SCAN+rVV10": -0.72, "rev-vdW-DF2": -0.61, "optB88-vdW": -0.97, "HSE06-D3(BJ)": -0.76}]}, {"quantity": "the energy of the fastest reaction's top on the full layer, from the reactants, in eV", "methods_and_checks": ["Plane-wave PAW DFT on slabs in the DFT code. Learned potentials proposed the structures, r²SCAN+rVV10 converged them, and any other method is a single point on those. Energies have no zero-point terms. Each member has the fastest of its searched reactions, by transition-state theory at 250 °C and 10 Pa, so the sort can change along the series. A product can fall back until its by-product leaves, or until a further step uses it up, which is assumed to take a second. An H atom that splits off an arriving molecule on a metal is assumed not to return. The layer is one packing in a small periodic cell, on an ideal slab, and a missing molecule repeats in every cell. A real layer has a range of gaps, and boundaries and dirt, and can spread aside to make room. A co-reactant can also change it, as by hydrolysing a silane's remaining ligands. So these numbers don't say whether a real film grows. No barrier in a layer has been checked against a measurement. Forty cases on layers were searched again, from another seed and with twice the effort. In r²SCAN+rVV10, 76 bound states moved by 0.06 eV on average (5% of the binding), and three were lower by 0.2 to 0.9 eV. 126 reactions' tops moved by 0.15 eV (13% of their mean distance from the gas's level): 12 were lower by 0.2 to 1.3 eV, and 14 higher by 0.2 to 1.0. So the fastest rate at 250 °C moved over a hundredfold on 17 of 75 faces. Both searches share their potentials and their rules for sites, and can miss the same path. These are calculated steps on ideal slabs, and no forecast of whether or where a film grows, even where the methods agree. A rule that we built on such steps called 22 of 50 published cases of selective deposition rightly (44%), where always saying “no selectivity” gets 25."], "members": [{"member": "AcOH [acetic acid]", "note": "[C₂H₃O₂]* + Mo(PhEt)₂ → [C₂H₃O₂]Mo(PhEt)* + PhEt, where the inhibitor's group is in square brackets. Its top is a constrained structure, and no saddle.", "r²SCAN+rVV10": 1.37, "rev-vdW-DF2": 1.43, "optB88-vdW": 0.96, "HSE06-D3(BJ)": 1.5}, {"member": "BuPO₃H₂ [butylphosphonic acid]", "note": "[C₄H₁₀O₃P]* + Mo(PhEt)₂ → [C₄H₁₀O₃P]Mo(PhEt)* + PhEt, where the inhibitor's group is in square brackets. Its top is a constrained structure, and no saddle. Its products apart lie higher still.", "r²SCAN+rVV10": 1.8, "rev-vdW-DF2": 2.05, "optB88-vdW": 1.43, "HSE06-D3(BJ)": 1.96}, {"member": "SiMe₃(NMe₂) [(dimethylamino)trimethylsilane]", "note": "O–H* + Mo(PhEt)₂ → O–Mo(PhEt)(PhEt·H)*.", "r²SCAN+rVV10": 2.84, "rev-vdW-DF2": 3.02, "optB88-vdW": 2.54, "HSE06-D3(BJ)": 3.09}]}, {"quantity": "the whole precursor's adsorption energy on the layer with one molecule missing, in eV", "methods_and_checks": ["Plane-wave PAW DFT on slabs in the DFT code. Learned potentials proposed the structures, r²SCAN+rVV10 converged them, and any other method is a single point on those. Energies have no zero-point terms. Each member has the fastest of its searched reactions, by transition-state theory at 250 °C and 10 Pa, so the sort can change along the series. A product can fall back until its by-product leaves, or until a further step uses it up, which is assumed to take a second. An H atom that splits off an arriving molecule on a metal is assumed not to return. The layer is one packing in a small periodic cell, on an ideal slab, and a missing molecule repeats in every cell. A real layer has a range of gaps, and boundaries and dirt, and can spread aside to make room. A co-reactant can also change it, as by hydrolysing a silane's remaining ligands. So these numbers don't say whether a real film grows. No barrier in a layer has been checked against a measurement. Forty cases on layers were searched again, from another seed and with twice the effort. In r²SCAN+rVV10, 76 bound states moved by 0.06 eV on average (5% of the binding), and three were lower by 0.2 to 0.9 eV. 126 reactions' tops moved by 0.15 eV (13% of their mean distance from the gas's level): 12 were lower by 0.2 to 1.3 eV, and 14 higher by 0.2 to 1.0. So the fastest rate at 250 °C moved over a hundredfold on 17 of 75 faces. Both searches share their potentials and their rules for sites, and can miss the same path. These are calculated steps on ideal slabs, and no forecast of whether or where a film grows, even where the methods agree. A rule that we built on such steps called 22 of 50 published cases of selective deposition rightly (44%), where always saying “no selectivity” gets 25."], "members": [{"member": "AcOH [acetic acid]", "r²SCAN+rVV10": -0.67, "rev-vdW-DF2": -0.57, "optB88-vdW": -0.95, "HSE06-D3(BJ)": -0.72}, {"member": "BuPO₃H₂ [butylphosphonic acid]", "note": "The full layer's own pose binds less well without the missing molecule.", "r²SCAN+rVV10": -0.76, "rev-vdW-DF2": -0.72, "optB88-vdW": -1.21, "HSE06-D3(BJ)": -0.83}, {"member": "SiMe₃(NMe₂) [(dimethylamino)trimethylsilane]", "r²SCAN+rVV10": -0.87, "rev-vdW-DF2": -0.78, "optB88-vdW": -1.17, "HSE06-D3(BJ)": -0.94, "ωB97M-V": -0.99}]}, {"quantity": "the energy of the fastest reaction's top on the layer with one molecule missing, from the reactants, in eV", "methods_and_checks": ["Plane-wave PAW DFT on slabs in the DFT code. Learned potentials proposed the structures, r²SCAN+rVV10 converged them, and any other method is a single point on those. Energies have no zero-point terms. Each member has the fastest of its searched reactions, by transition-state theory at 250 °C and 10 Pa, so the sort can change along the series. A product can fall back until its by-product leaves, or until a further step uses it up, which is assumed to take a second. An H atom that splits off an arriving molecule on a metal is assumed not to return. The layer is one packing in a small periodic cell, on an ideal slab, and a missing molecule repeats in every cell. A real layer has a range of gaps, and boundaries and dirt, and can spread aside to make room. A co-reactant can also change it, as by hydrolysing a silane's remaining ligands. So these numbers don't say whether a real film grows. No barrier in a layer has been checked against a measurement. Forty cases on layers were searched again, from another seed and with twice the effort. In r²SCAN+rVV10, 76 bound states moved by 0.06 eV on average (5% of the binding), and three were lower by 0.2 to 0.9 eV. 126 reactions' tops moved by 0.15 eV (13% of their mean distance from the gas's level): 12 were lower by 0.2 to 1.3 eV, and 14 higher by 0.2 to 1.0. So the fastest rate at 250 °C moved over a hundredfold on 17 of 75 faces. Both searches share their potentials and their rules for sites, and can miss the same path. These are calculated steps on ideal slabs, and no forecast of whether or where a film grows, even where the methods agree. A rule that we built on such steps called 22 of 50 published cases of selective deposition rightly (44%), where always saying “no selectivity” gets 25."], "members": [{"member": "AcOH [acetic acid]", "note": "[C₂H₃O₂]* + Mo(PhEt)₂ → [C₂H₃O₂]Mo(PhEt)* + PhEt, where the inhibitor's group is in square brackets. Its top is a constrained structure, and no saddle. Its products apart lie higher still.", "r²SCAN+rVV10": 0.92, "rev-vdW-DF2": 0.99, "optB88-vdW": 0.52, "HSE06-D3(BJ)": 1.03}, {"member": "BuPO₃H₂ [butylphosphonic acid]", "note": "[C₄H₁₀O₃P]* + Mo(PhEt)₂ → [C₄H₁₀O₃P]Mo(PhEt)* + PhEt, where the inhibitor's group is in square brackets. It rises to its products."}, {"member": "SiMe₃(NMe₂) [(dimethylamino)trimethylsilane]", "note": "O–H* + Mo(PhEt)₂ → O–Mo(PhEt)(PhEt·H)*. Its top is a constrained structure, and no saddle.", "r²SCAN+rVV10": 1.62, "rev-vdW-DF2": 1.74, "optB88-vdW": 1.27, "HSE06-D3(BJ)": 1.74, "ωB97M-V": 1.64}]}]}